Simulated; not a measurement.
{"formula": "Cs2NaInAt6", "space_group": "Fm-3m", "property": "electric field gradients and quadrupole couplings", "method": {"name": "r²SCAN+rVV10", "program": "dft", "known_error": "In our tests on 74 crystals, 83 quadrupole couplings of various elements lay typically 10% from the measured ones, and within 25% four times in five, though small ones can be far off."}, "notes": ["The gradients are for atoms at rest. Vzz is the tensor's principal value of largest size.", "Spin–orbit coupling is left out, which can move the gradients at and beside In and At. In our tests it moved some heavy elements' by next to nothing, and Bi's in Bi₂Se₃ by over half.", "We haven't compared a gradient at At with measurement, so the known error doesn't cover it.", "The remaining notes are on the crystal's structure and ground state.", "Nearly all the compounds of At from which the hull is built are copies of like elements' compounds, so a missing competing phase is likelier than usual.", "Spin–orbit coupling, left out unless a result names it, is strong in At. In our r²SCAN tests it raised four astatides' formation energies by 0.2 eV per At atom, lowered KAtF₄'s by as much, and narrowed the astatides' gaps by up to 0.9 eV.", "With spin–orbit coupling a gap in r²SCAN+rVV10 is usually too narrow, so it needn't be nearer the real one than the gap without."], "caution": "The crystal's structure or ground state is in some doubt; see the notes after the results.", "values": {"sites": {"Cs": {"Vzz_1e21_V_per_m2": 0.0}, "Na": {"Vzz_1e21_V_per_m2": 0.0}, "In": {"Vzz_1e21_V_per_m2": 0.0}, "At": {"Vzz_1e21_V_per_m2": 89.4, "asymmetry": 0.0, "Vzz_axis": "along ⟨100⟩ (along its bonds to In and Na)"}}}, "structure": {"cell": {"a": 12.293}, "sites": [["Cs", "8c", 0.25, 0.25, 0.25], ["Na", "4a", 0, 0, 0], ["In", "4b", 0.5, 0.5, 0.5], ["At", "24e", 0.2561, 0, 0]], "relaxed_in": "r²SCAN+rVV10", "starting_structure": "a guess, made by putting other elements into another crystal's structure, with its cell estimated from like compounds, by learned potentials and a fit to DFT's volumes"}, "ground_state": {"method": "r²SCAN+rVV10", "program": "dft", "energy_above_hull_meV_per_atom": 49, "magnetic_order": "none"}, "notes_on_the_results": {"notes": ["Among the atoms of At, Vzz lies along 3 different directions.", "By Löwdin's projections, At's p orbital along the axis of Vzz holds 1.58 electrons, and the two across it 1.88 each on average. These counts move charge from anions to cations, so they compare only between sites with like neighbours, and to about 0.03 electron. In our tests such counts followed large changes of a gradient, but not always those of about 10%.", "The remaining notes are on the crystal's structure and ground state.", "In r²SCAN+rVV10, a gap as narrow as this crystal's is often half the real one, or less.", "Spin–orbit coupling takes the ground state's density of states at the Fermi level from 0.00 to 0.03 per eV per atom."]}, "run_times": {"this_property": ["r²SCAN+rVV10 single point with electric field gradients (10 atoms, 5×5×5 k-mesh): 28 s on 4 vCPUs (Intel Xeon).", "r²SCAN+rVV10 single point (10 atoms, 5×5×5 k-mesh): 36 s on 4 vCPUs (Intel Xeon).", "Together these used 4.3 vCPU-minutes."]}}